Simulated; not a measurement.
{"series": "Ordered monolayers: R = octyl; bare Au(111); 3.43 molecules per nm²", "what_changes": "the head", "about": "These values are gathered from the members' own records, and the series may have further members that aren't given here. A pair of members is compared in the methods that have both. The methods disagree on it if two put it in opposite orders, each by more than any stated margin, and it's otherwise too close to tell if one is within that margin. Signs are counted likewise. A percentage is null where the mean size is within the margin. Agreement between methods doesn't show that they're right.", "quantities": [{"quantity": "the energy of the equation, per molecule, in eV", "methods_and_checks": ["Plane-wave PAW DFT in VASP 6.6.1, at 0 K with no vibrations. rev-vdW-DF2 relaxed the structures, and r²SCAN+rVV10, optB88-vdW and BEEF-vdW are single points on those. These calculations missed our marks against measured monolayers, as their changes of work function are off by 69 to 87%, mostly too negative, and their energies are unchecked. A second, harder search of 55 random layers found a packing over 0.1 eV lower for 3 of them, by up to 0.3 eV (16%). It moved their changes of work function, which depend strongly on the packing, by about 0.14 eV (12%) on average, and by up to 1.6 eV."], "members": [{"member": "R–PO(OH)₂ → RPO₃* + H₂", "rev-vdW-DF2": 0.65, "r²SCAN+rVV10": 0.6, "optB88-vdW": 0.34, "BEEF-vdW": 1.12}, {"member": "R–PO(OH)₂ → RPO₃H* + ½ H₂", "rev-vdW-DF2": -1.0, "r²SCAN+rVV10": -1.13, "optB88-vdW": -1.35, "BEEF-vdW": -0.51}, {"member": "R–SO₃H → RSO₃* + ½ H₂", "rev-vdW-DF2": -0.64, "r²SCAN+rVV10": -0.77, "optB88-vdW": -1.0, "BEEF-vdW": -0.28}], "agreement": {"margin": 0.1, "all methods": {"on_each_member's_sign": {"agree": 3, "disagree": 0}, "on_each_pair's_order": {"agree": 3, "disagree": 0}}, "r²SCAN+rVV10 against rev-vdW-DF2": {"on_each_member's_sign": {"agree": 3, "disagree": 0}, "on_each_pair's_order": {"agree": 3, "disagree": 0}, "mean_difference": -0.103, "mean_absolute_difference_as_percent_of_the_mean_size": 13.5, "mean_absolute_difference_in_changes_between_members_as_percent_of_their_mean_size": 4.8}, "optB88-vdW against rev-vdW-DF2": {"on_each_member's_sign": {"agree": 3, "disagree": 0}, "on_each_pair's_order": {"agree": 3, "disagree": 0}, "mean_difference": -0.34, "mean_absolute_difference_as_percent_of_the_mean_size": 44.5, "mean_absolute_difference_in_changes_between_members_as_percent_of_their_mean_size": 3.0}, "BEEF-vdW against rev-vdW-DF2": {"on_each_member's_sign": {"agree": 3, "disagree": 0}, "on_each_pair's_order": {"agree": 3, "disagree": 0}, "mean_difference": 0.44, "mean_absolute_difference_as_percent_of_the_mean_size": 57.6, "mean_absolute_difference_in_changes_between_members_as_percent_of_their_mean_size": 7.9}}}, {"quantity": "the change of work function, in eV", "methods_and_checks": ["Plane-wave PAW DFT in VASP 6.6.1, at 0 K with no vibrations. rev-vdW-DF2 relaxed the structures, and r²SCAN+rVV10, optB88-vdW and BEEF-vdW are single points on those. These calculations missed our marks against measured monolayers, as their changes of work function are off by 69 to 87%, mostly too negative, and their energies are unchecked. A second, harder search of 55 random layers found a packing over 0.1 eV lower for 3 of them, by up to 0.3 eV (16%). It moved their changes of work function, which depend strongly on the packing, by about 0.14 eV (12%) on average, and by up to 1.6 eV."], "members": [{"member": "R–PO(OH)₂ → RPO₃* + H₂", "rev-vdW-DF2": -0.09, "r²SCAN+rVV10": 0.14, "optB88-vdW": -0.03, "BEEF-vdW": 0.23}, {"member": "R–PO(OH)₂ → RPO₃H* + ½ H₂", "rev-vdW-DF2": -0.83, "r²SCAN+rVV10": -0.7, "optB88-vdW": -0.8, "BEEF-vdW": -0.6}, {"member": "R–SO₃H → RSO₃* + ½ H₂", "rev-vdW-DF2": 0.64, "r²SCAN+rVV10": 0.82, "optB88-vdW": 0.69, "BEEF-vdW": 0.88}], "agreement": {"margin": 0.3, "all methods": {"on_each_member's_sign": {"agree": 2, "disagree": 0, "too_close_to_tell": 1}, "on_each_pair's_order": {"agree": 3, "disagree": 0}}, "r²SCAN+rVV10 against rev-vdW-DF2": {"on_each_member's_sign": {"agree": 2, "disagree": 0, "too_close_to_tell": 1}, "on_each_pair's_order": {"agree": 3, "disagree": 0}, "mean_difference": 0.18, "mean_absolute_difference_as_percent_of_the_mean_size": 34.6, "mean_absolute_difference_in_changes_between_members_as_percent_of_their_mean_size": 6.8}, "optB88-vdW against rev-vdW-DF2": {"on_each_member's_sign": {"agree": 2, "disagree": 0, "too_close_to_tell": 1}, "on_each_pair's_order": {"agree": 3, "disagree": 0}, "mean_difference": 0.0467, "mean_absolute_difference_as_percent_of_the_mean_size": 9.0, "mean_absolute_difference_in_changes_between_members_as_percent_of_their_mean_size": 2.0}, "BEEF-vdW against rev-vdW-DF2": {"on_each_member's_sign": {"agree": 2, "disagree": 0, "too_close_to_tell": 1}, "on_each_pair's_order": {"agree": 3, "disagree": 0}, "mean_difference": 0.263, "mean_absolute_difference_as_percent_of_the_mean_size": 50.6, "mean_absolute_difference_in_changes_between_members_as_percent_of_their_mean_size": 6.1}}}]}